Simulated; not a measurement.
{"property": "how strain changes a point defect's energies", "host": "cuprite Cu2O", "formula": "Cu2O", "defect": "Mg on a site of Cu", "symbol": "Mg_Cu", "method": "Plane-wave PAW DFT, in a supercell of 120 sites with one k-point away from Γ, Gaussian smearing of 0.01 eV and no symmetry, at 0 K and without vibrations, dispersion or spin–orbit coupling. Each charge starts from its own lowest site, structure and spin, which a search of many sites, rebonded shapes and random moves had found in r²SCAN and HSE06, without strain and with an older build. HSE06 relaxed the atoms to 0.005 eV/Å without strain, and to 0.01 at each strain of the series. DD-r²SCAN and r²SCAN each moved the atoms again, without strain. Each method has its own lattice and elastic constants, and its cutoff's middle is 510 eV in HSE06, 570 eV in DD-r²SCAN and 570 eV in r²SCAN. DD-r²SCAN is a dielectric-dependent global hybrid on r²SCAN, whose 12.1% of exact exchange is the inverse of r²SCAN's optical permittivity. Each relaxed cell was searched for lower electronic states, with an open shell's net spin held. A strained one starts from the unstrained structure and magnetic order, so another form may come lower under strain. Dipoles come from the stress less the perfect supercell's, averaged over the defect's own symmetry. Charged formation energies have Kumagai and Oba's correction, with r²SCAN's static permittivity and its slope in the strain. Their dipoles take the band edge's own slope, in place of the program's estimated offset.", "known_error": "Against measurements, and as a share of their mean size, HSE06 missed the volumes of 12 dopants in Si, Ge, GaAs and diamond by 20% on average, the pressure shifts of 16 levels in Si, Ge, GaAs and InP by 19%, and the traceless dipoles of 6 defects in Si and diamond by 26%, with every clear sign right. Most of those levels' shifts are largely the band's own. No other host was checked, and so no oxide or nitride.", "definitions": "Strain and stress are positive in tension. The conventional cell's a lies along x and its b in the plane of x and y, and tensors are listed as xx, yy, zz, yz, xz and xy. The elastic dipole is minus the formation energy's slope in the strain, with the atoms' chemical potentials fixed. The relaxation volume is that energy's slope in the pressure, where 1 Å³ is 6.24 meV/GPa. It's the crystal's change of volume at a fixed number of sites. An atom's listed neighbours are only its nearest, and may leave out bonds that are over about a tenth longer. A charged defect's values depend on where its electrons go, and have the Fermi level tied to the valence band's top unless they name the conduction band. Where a strain splits either edge, dipoles and slopes take its mean, while the series takes the highest valence state and the lowest conduction one. Under biaxial strain the crystal is a film on the named plane with a free face, and under uniaxial stress a bar along the named direction with free sides, both by linear elasticity. Slopes are for the printed orientation under each equivalent plane or direction. The series takes at each sign the one that lowers the energy most, as if the defect could turn. Each charge is oriented and turned by itself, so the difference of two charges' printed slopes needn't be a level's. The values hold only for the printed form and its copies under the host's symmetry. Any form on an unlike site or along an unlike bond wasn't strained, though it can lie close in energy and have slopes of the other sign.", "notes": ["By the search it can also take the charge -1, at which it wasn't strained.", "All the methods share a supercell and k-point that needn't have the host's symmetry. Where an unpaired electron has nearly equal orbitals to choose from, that can pick one or turn the dipole."], "host_crystal": {"space_group": "Pn-3m", "a_b_c_Å": {"HSE06": [4.282, 4.282, 4.282], "DD-r²SCAN": [4.249, 4.249, 4.249], "r²SCAN": [4.247, 4.247, 4.247]}, "volume_per_atom_Å3": {"HSE06": 13.08, "DD-r²SCAN": 12.78, "r²SCAN": 12.77}, "bulk_modulus_GPa": {"HSE06": 114, "DD-r²SCAN": 126, "r²SCAN": 128}, "elastic_constants_in_HSE06_GPa": {"C11": 127, "C12": 108, "C44": 13}, "band_gap_eV": {"HSE06": 1.97, "DD-r²SCAN": 1.83, "r²SCAN": 0.79}, "gap_under_pressure_meV_per_GPa": {"HSE06": 23.9, "DD-r²SCAN": 20.7, "r²SCAN": 18.2}, "dipole_to_add_per_unit_charge_for_the_conduction_band_in_HSE06_eV": [2.7, 2.7, 2.7, 0.0, 0.0, 0.0]}, "states": [{"charge": 1, "net_spin_μB": 0, "structure_in_HSE06": {"point_group_within_0.1_Å": "2", "in_words": "One Mg lies between the sites, with 2 O at 1.96 Å, 2 O at 2.21 Å and 5 Cu at 2.71 to 2.82 Å. One Cu lies between the sites, with 2 O at 2.01 Å, 1 Cu at 2.36 Å, 4 Cu at 2.56 to 2.73 Å and 1 Mg at 2.71 Å. A site of Cu, which in the perfect crystal has 2 neighbours at a mean 1.85 Å, is empty, with 2 O at 1.64 to 1.66 Å from its middle. A site of Cu, which in the perfect crystal has 2 neighbours at a mean 1.85 Å, is empty, with 2 O at 1.70 to 1.71 Å from its middle. The host's other largest moves are O by 0.43 Å and O by 0.42 Å.", "nearest_atoms_Å": ["Cu -0.02 1.33 -1.30", "Mg 0.01 -0.60 0.60", "O -0.97 -0.44 -1.38", "O 0.98 1.37 0.44", "O 1.03 -2.26 0.35", "O -1.03 -0.36 2.25", "Cu -0.02 2.98 -2.99", "Cu -2.09 0.58 -2.60", "Cu 2.08 2.60 -0.56", "Cu -2.16 2.89 -0.76", "Cu 2.13 0.74 -2.88", "Cu 2.27 -1.46 -0.80", "Cu -2.33 -1.50 -0.65", "Cu -2.27 0.78 1.44", "Cu 2.34 0.68 1.52"]}, "Bader_charges_and_volumes_in_HSE06": "Mg +1.74 e and 5.3 Å³; Cu +0.46 e and 12.7 Å³; the perfect host's Cu +0.58 e and 14.2 Å³; the perfect host's O -1.16 e and 10.9 Å³", "elastic_dipole_eV": {"HSE06": [-5.2, -7.5, -7.5, 0.9, 0.2, 0.2], "DD-r²SCAN": [-7.7, -9.6, -9.6, 0.7, 0.2, 0.2], "r²SCAN": [-9.2, -10.7, -10.7, 0.4, 0.3, 0.3]}, "relaxation_volume_Å3": {"HSE06": -9.5, "DD-r²SCAN": -11.4, "r²SCAN": -12.8}, "relaxation_volume_with_the_Fermi_level_at_the_conduction_band_Å3": {"HSE06": -5.7, "DD-r²SCAN": -8.1, "r²SCAN": -9.8}, "slopes_of_the_formation_energy": {"meV_per_%_of_biaxial_strain": {"(0 0 1), (0 1 0)": {"HSE06": -1, "DD-r²SCAN": 4, "r²SCAN": 12}, "(1 0 0)": {"HSE06": 63, "DD-r²SCAN": 59, "r²SCAN": 53}}, "meV_per_%_of_strain_under_uniaxial_stress": {"[1 1 0], [1 0 1]": {"HSE06": -3, "DD-r²SCAN": -2, "r²SCAN": -2}, "[1 0 -1], [1 -1 0]": {"HSE06": 2, "DD-r²SCAN": 5, "r²SCAN": 7}, "[0 1 1]": {"HSE06": 9, "DD-r²SCAN": 7, "r²SCAN": 4}, "[0 1 -1]": {"HSE06": 34, "DD-r²SCAN": 27, "r²SCAN": 18}}}}, {"charge": 0, "net_spin_μB": 1, "structure_in_HSE06": {"point_group_within_0.04_Å": "1", "in_words": "One Mg lies between the sites, with 2 O at 1.98 Å, 2 O at 2.15 to 2.16 Å and 5 Cu at 2.71 to 2.83 Å. One Cu lies between the sites, with 2 O at 2.06 to 2.08 Å, 5 Cu at 2.38 to 2.74 Å and 1 Mg at 2.71 Å. A site of Cu, which in the perfect crystal has 2 neighbours at a mean 1.85 Å, is empty, with 2 O at 1.69 to 1.72 Å from its middle. A site of Cu, which in the perfect crystal has 2 neighbours at a mean 1.85 Å, is empty, with 2 O at 1.67 to 1.68 Å from its middle. The host's other largest moves are O by 0.51 Å, O by 0.49 Å and Cu by 0.33 Å. The largest moments, in μB, are 0.18 on Cu and 0.10 on Cu.", "nearest_atoms_Å": ["Mg 0.61 0.00 -0.59", "Cu -1.35 0.03 1.28", "O 0.50 0.98 1.33", "O -1.29 -1.00 -0.50", "O 2.28 -1.04 -0.36", "O 0.38 1.05 -2.25", "Cu -2.99 0.05 3.02", "Cu -0.60 2.03 2.60", "Cu -2.56 -2.07 0.57", "Cu -2.90 2.14 0.80", "Cu -0.76 -2.10 2.90", "Cu 1.48 -2.27 0.79", "Cu 1.58 2.33 0.64", "Cu -0.78 2.28 -1.45", "Cu -0.61 -2.37 -1.56"]}, "Bader_charges_and_volumes_in_HSE06": "Mg +1.73 e and 5.3 Å³; Cu +0.28 e and 13.5 Å³", "elastic_dipole_eV": {"HSE06": [-6.4, -3.9, -6.4, 0.5, 0.4, 0.1], "DD-r²SCAN": [-8.5, -6.3, -8.6, 0.6, 0.3, 0.1], "r²SCAN": [-9.5, -7.7, -9.5, 0.6, 0.2, 0.2]}, "relaxation_volume_Å3": {"HSE06": -7.8, "DD-r²SCAN": -9.9, "r²SCAN": -11.1}, "slopes_of_the_formation_energy": {"meV_per_%_of_biaxial_strain": {"(0 0 1), (1 0 0)": {"HSE06": -6, "DD-r²SCAN": -1, "r²SCAN": 6}, "(0 1 0)": {"HSE06": 63, "DD-r²SCAN": 60, "r²SCAN": 55}}, "meV_per_%_of_strain_under_uniaxial_stress": {"[1 1 0]": {"HSE06": -3, "DD-r²SCAN": -3, "r²SCAN": -2}, "[1 0 1]": {"HSE06": 17, "DD-r²SCAN": 13, "r²SCAN": 8}, "[1 0 -1]": {"HSE06": 26, "DD-r²SCAN": 21, "r²SCAN": 15}, "[1 -1 0]": {"HSE06": -1, "DD-r²SCAN": 2, "r²SCAN": 4}, "[0 1 1]": {"HSE06": -9, "DD-r²SCAN": -9, "r²SCAN": -8}, "[0 1 -1]": {"HSE06": 5, "DD-r²SCAN": 9, "r²SCAN": 11}}}}], "levels": [{"transition": "(+1/0)", "above_the_valence_band_eV": {"HSE06": 1.53, "DD-r²SCAN": 1.34, "r²SCAN": 0.59}, "growth_of_its_distance_from_the_valence_band_meV_per_GPa": {"HSE06": 10, "DD-r²SCAN": 10, "r²SCAN": 10}, "growth_of_its_distance_from_the_conduction_band_meV_per_GPa": {"HSE06": 13, "DD-r²SCAN": 11, "r²SCAN": 8}}], "agreement_of_the_methods": "Each of the defect's volumes and slopes has 3 methods. Of the 14 that aren't close to zero, they differ on the sign of 1 (the biaxial slope for the charge +1 on (0 0 1)), and their range is a median 41% of the largest size. They agree on the order of the charges' volumes.", "series_in_HSE06": {"hydrostatic_pressure": {"volume_change_%": [-1.5, 0.0, 1.5], "pressure_GPa": [1.77, 0.0, -1.64], "band_gap_eV": [2.007, 1.966, 1.925], "charge_+1": {"change_in_formation_energy_meV": [-114, 0, 92], "the_same_at_the_conduction_band_meV": [-72, 0, 52], "mean_distance_from_Mg_to_its_2_nearest_O_Å": [1.954, 1.964, 1.968]}, "charge_0": {"change_in_formation_energy_meV": [-94, 0, 74], "mean_distance_from_Mg_to_its_4_nearest_O_Å": [2.043, 2.065, 2.089]}, "(+1/0)_above_the_valence_band_eV": [1.552, 1.532, 1.514]}, "biaxial_strain_on_(0 0 1)_unless_another_is_named": {"strain_%": [-2.0, -1.0, 0.0, 1.0, 2.0], "stress_GPa": [-1.04, -0.52, 0.0, 0.51, 1.02], "volume_change_per_unit_strain": 0.3, "band_gap_eV": [1.921, 1.945, 1.966, 1.904, 1.847], "rise_of_the_valence_top_beyond_its_mean_slope_meV": [54, 27, 0, 51, 96], "charge_+1": {"plane": ["(1 0 0)", "(1 0 0)", null, "(0 0 1)", "(0 0 1)"], "change_in_formation_energy_meV": [-64, -34, 0, 54, 102], "the_same_at_the_conduction_band_meV": [-108, -55, 0, -8, -16], "mean_distance_from_Mg_to_its_2_nearest_O_Å": [1.958, 1.96, 1.964, 1.965, 1.964]}, "charge_0": {"plane": ["(0 1 0)", "(0 1 0)", null, "(0 0 1)", "(0 0 1)"], "change_in_formation_energy_meV": [-122, -62, 0, -7, -14], "mean_distance_from_Mg_to_its_4_nearest_O_Å": [2.047, 2.056, 2.065, 2.068, 2.073]}, "(+1/0)_above_the_valence_band_eV": [1.474, 1.504, 1.532, 1.472, 1.416]}, "uniaxial_stress_along_[1 1 0]_unless_another_is_named": {"strain_%": [-1.0, 0.0, 1.0], "stress_GPa": [-0.35, 0.0, 0.35], "volume_change_per_unit_strain": 0.1, "band_gap_eV": [1.945, 1.966, 1.945], "rise_of_the_valence_top_beyond_its_mean_slope_meV": [23, 0, 17], "charge_+1": {"direction": ["[0 1 -1]", null, "[1 1 0]"], "change_in_formation_energy_meV": [-8, 0, 18], "the_same_at_the_conduction_band_meV": [-29, 0, -3], "mean_distance_from_Mg_to_its_2_nearest_O_Å": [1.961, 1.964, 1.963]}, "charge_0": {"direction": ["[1 0 -1]", null, "[0 1 1]"], "change_in_formation_energy_meV": [-24, 0, -7], "mean_distance_from_Mg_to_its_4_nearest_O_Å": [2.062, 2.065, 2.065]}, "(+1/0)_above_the_valence_band_eV": [1.517, 1.532, 1.507]}}, "run_times": ["HSE06 relaxation and search for lower states of the perfect supercell, in the DFT code (120 atoms): 37 s on one H200.", "HSE06 relaxation and search for lower states, in the DFT code, 2 runs (120 atoms): 41 to 46 s each on one H100.", "HSE06 relaxations and searches for lower states under strain of the perfect supercell, in the DFT code, 6 runs (120 atoms): 63 to 123 s each on one H200.", "HSE06 relaxations and searches for lower states under strain of the perfect supercell, in the DFT code (120 atoms): 4,237 s on 16 vCPUs (Intel Xeon).", "HSE06 relaxations and searches for lower states under strain, in the DFT code, 2 runs (120 atoms): 254 to 306 s each on one H100.", "HSE06 relaxations and searches for lower states under strain of the perfect supercell, in the DFT code (120 atoms): 118 s on one H100.", "DD-r²SCAN relaxation and search for lower states of the perfect supercell, in the DFT code (120 atoms): 50 s on one H100.", "DD-r²SCAN relaxation and search for lower states, in the DFT code, 2 runs (120 atoms): 52 to 54 s each on one H100.", "r²SCAN relaxation and search for lower states of the perfect supercell, in the DFT code (120 atoms): 319 s on 8 vCPUs (AMD EPYC).", "r²SCAN relaxation and search for lower states, in the DFT code, 2 runs (120 atoms): 397 to 606 s each on 8 vCPUs (Intel Xeon)."]}